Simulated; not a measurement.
{"formula": "CaZn8", "space_group": "I4/mmm", "property": "plasma frequency and Fermi velocity", "method": {"name": "r²SCAN", "program": "The DFT code and BoltzTraP2 26.3.1", "known_error": "In our tests on 28 metals, its plasma frequencies missed the measured ones by 13% in the median and were mostly too high, most of all in the magnets Fe and FeSn, at 1.7 and 2.6 times the measured."}, "notes": ["BoltzTraP2 interpolated the bands from 938 irreducible k-points. The sums over the Fermi surface are at 300 K, without spin–orbit coupling. The plasma frequency is Drude's, unscreened. All electrons are taken to have one mean free path λ, which isn't calculated. Correlations that make electrons heavier are left out."], "structure": {"cell": {"a": 8.498, "c": 4.052}, "sites": [["Ca", "2a", 0, 0, 0], ["Zn", "8h", 0.3173, 0.3173, 0], ["Zn", "8i", 0.3472, 0, 0]], "relaxed_in": "r²SCAN", "starting_structure": "a guess, made by putting other elements into a known structure and scaling its cell"}, "values": {"plasma_frequency_eV": 6.53, "rms_fermi_velocity_1e5_m_per_s": 9.98, "resistivity_times_mean_free_path_1e-16_ohm_m2": 12.2, "lowest_plasma_frequency_eV": 5.96, "highest_plasma_frequency_eV": 7.54, "resistivity_times_mean_free_path_along_best_axis_1e-16_ohm_m2": 9.89, "resistivity_times_mean_free_path_along_worst_axis_1e-16_ohm_m2": 13.9}, "ground_state": {"method": "r²SCAN", "program": "dft", "energy_above_hull_meV_per_atom": 190, "magnetic_order": "none"}, "notes_on_the_results": {"notes": ["The plasma frequency is 5.96 eV in the ab plane and 7.54 along c, with a root mean square of 6.53. On their own k-mesh, these sums have 0.27 states per eV and atom at the Fermi level.", "The resistivity times λ is 13.9 × 10⁻¹⁶ Ω m² in the ab plane and 9.89 along c, with a harmonic mean of 12.2."]}, "run_times": {"this_property": ["r²SCAN single point with band energies (9 atoms, 320 k-points, bands at 78 k-points): 18 s on 4 vCPUs (AMD EPYC).", "r²SCAN single point with band energies, 6 runs (9 atoms, 320 k-points): from 10 s (bands at 320 k-points) to 18 s (bands at 938 k-points) on 16 vCPUs (AMD EPYC), summing to 80 s.", "BoltzTraP2, band interpolation and Boltzmann transport, 4 runs (9 atoms, 7 bands): from 9 s (150 irreducible k-points) to 15 s (938 irreducible k-points) on 4 vCPUs (AMD EPYC), summing to 47 s.", "Together these used 26 vCPU-minutes."]}}